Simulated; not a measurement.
{"formula": "V12Pt3Si", "space_group": "Pmmm", "property": "plasma frequency and Fermi velocity", "method": {"name": "r²SCAN", "program": "The DFT code and BoltzTraP2 26.3.1", "known_error": "In our tests on 28 metals, its plasma frequencies missed the measured ones by 13% in the median and were mostly too high, most of all in the magnets Fe and FeSn, at 1.7 and 2.6 times the measured."}, "notes": ["BoltzTraP2 interpolated the bands from 2940 irreducible k-points. The sums over the Fermi surface are at 300 K, without spin–orbit coupling. The plasma frequency is Drude's, unscreened. All electrons are taken to have one mean free path λ, which isn't calculated. Correlations that make electrons heavier are left out."], "structure": {"cell": {"a": 4.751, "b": 4.766, "c": 9.519}, "sites": [["V", "2i", 0.2511, 0, 0], ["V", "2j", 0.2547, 0, 0.5], ["V", "2r", 0, 0.5, 0.1219], ["V", "2r", 0, 0.5, 0.3727], ["V", "4v", 0.5, 0.2504, 0.2576], ["Pt", "1f", 0.5, 0.5, 0], ["Pt", "2q", 0, 0, 0.2478], ["Si", "1h", 0.5, 0.5, 0.5]], "relaxed_in": "r²SCAN", "starting_structure": "a guess, made by putting other elements into another crystal's structure, and relaxing or resizing it with learned potentials"}, "values": {"plasma_frequency_eV": 2.27, "rms_fermi_velocity_1e5_m_per_s": 1.52, "resistivity_times_mean_free_path_1e-16_ohm_m2": 16.6, "lowest_plasma_frequency_eV": 1.91, "highest_plasma_frequency_eV": 2.45, "resistivity_times_mean_free_path_along_best_axis_1e-16_ohm_m2": 14.5, "resistivity_times_mean_free_path_along_worst_axis_1e-16_ohm_m2": 21.3}, "ground_state": {"method": "r²SCAN", "program": "dft", "energy_above_hull_meV_per_atom": 0, "magnetic_order": "none"}, "notes_on_the_results": {"notes": ["The plasma frequency is 2.45 eV along b, 2.42 along a and 1.91 along c, with a root mean square of 2.27. On their own k-mesh, these sums have 1.16 states per eV and atom at the Fermi level.", "The resistivity times λ is 14.5 × 10⁻¹⁶ Ω m² along b, 15.3 along a and 21.3 along c, with a harmonic mean of 16.6."]}, "run_times": {"this_property": ["r²SCAN single point with band energies, 13 runs (16 atoms, 196 k-points): from 15 s (bands at 80 k-points) to 45 s (bands at 735 k-points) on 16 vCPUs (AMD EPYC), summing to 6.9 min.", "BoltzTraP2, band interpolation and Boltzmann transport, 5 runs (16 atoms, 12 bands): from 3 s (80 irreducible k-points) to 52 s (2,940 irreducible k-points) on 4 vCPUs (Intel Xeon), summing to 69 s.", "Together these used 1.9 vCPU-hours."]}}